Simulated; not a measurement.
{"formula": "Ba2YAlO5", "space_group": "P2_1/c", "property": "band gap", "method": {"name": "HSE06, without phonons or spin–orbit coupling, but for the values that name the coupling", "program": "dft"}, "notes": ["Coordinates of k are in the reciprocal axes of the conventional cell."], "structure": {"cell": {"a": 7.654, "b": 6.026, "c": 14.532, "beta": 120.25}, "sites": [["Ba", "4e", 0.1195, 0.2461, 0.1231], ["Ba", "4e", 0.3658, 0.7443, 0.3496], ["Y", "4e", 0.1397, 0.2494, 0.874], ["Al", "4e", 0.3365, 0.74, 0.082], ["O", "4e", 0.0185, 0.534, 0.7669], ["O", "4e", 0.172, 0.739, 0.6341], ["O", "4e", 0.2595, 0.5442, 0.4858], ["O", "4e", 0.2823, 0.0202, 0.516], ["O", "4e", 0.4008, 0.2398, 0.8292]], "relaxed_in": "r²SCAN", "starting_structure": "a guess, made by putting other elements into another crystal's structure, and relaxing or resizing it with learned potentials"}, "values": {"band_gap_eV": 5.38, "gap_type": "direct", "valence_top_at": "Γ", "conduction_bottom_at": "Γ", "least_direct_gap_eV": 5.38, "band_gap_with_spin_orbit_eV": 5.37}, "ground_state": {"method": "r²SCAN", "program": "dft", "energy_above_hull_meV_per_atom": 0, "band_gap_eV": 4.49, "magnetic_order": "none"}, "notes_on_the_results": {"notes": ["The valence bands are as high at the zone-boundary point k = (0.5, 0, 0), to within 0.01 eV.", "The gap with spin–orbit coupling is HSE06's, less the 0.01 eV that the coupling takes from the gap in r²SCAN on this structure."], "on_the_method": {"known_error": "In our tests on crystals other than halides to which it gave 4 to 6 eV, HSE06 missed 14 measured band gaps by 0.4 eV on average, nearly always too narrow, and 28 edges of absorption by as much, either way."}}, "run_times": {"this_property": ["HSE06 single point with band energies (36 atoms, 12 k-points, bands at 7 k-points): 69 s on 16 vCPUs (AMD EPYC).", "r²SCAN+SOC single point with band energies (36 atoms, 18 k-points, with a search for the band edges over many further k-points): 55 s on 16 vCPUs (AMD EPYC).", "Together these used 33 vCPU-minutes.", "Of these, the runs added for a study of the band edges with spin–orbit coupling (methods run: r²SCAN+SOC) used 15 vCPU-minutes.", "A calculation may also rest on runs that weren't added for it."]}}